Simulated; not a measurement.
{"material": "amorphous Si₅₅Al₄₅ oxynitride with 28% N", "family": "silicate, aluminate and oxynitride glasses", "design": {"Al": 45, "Mg": 0, "Sr": 0, "La": 0, "Y": 0, "Sc": 0, "Ta": 0, "Ti": 0, "nitrogen": 28}, "nominal_atomic_percent": {"Si": 21.51, "Al": 17.6, "O": 43.84, "N": 17.05}, "method": "One small cell of this glass, which a learned potential quenched from the melt. r²SCAN in the DFT code relaxed the atoms without spin, in a cell whose volume the potential had set, and HSE06 was run on the result. A gap lies between a cell's highest filled and lowest empty levels at Γ, so tail and defect states count. The formation energy is from the elements' crystals and O₂ and N₂ molecules, with no correction. The quench is many orders of magnitude faster than any real melt's, and the glass has no hydrogen or pores, so a deposited film may be denser or lighter. This composition may crystallise, unmix or lose nitrogen when it is really melted.", "check_against_measurements": "None of these values has been checked against measurements.", "atoms_in_the_cell": {"Al": 14, "N": 14, "O": 34, "Si": 17}, "shows_crystalline_order": false, "formation_energy_ev_per_atom": -2.402, "r2scan_gap_ev": 4.172, "hse06_gap_ev": 5.128, "relaxation": {"converged": true, "steps": 7, "energy_change_ev": -0.079, "largest_force_left_ev_per_angstrom": 0.018}, "structure_from_the_learned_potential": {"cubic_cell_side_angstrom": 9.876, "positions_angstrom": {"Al": [[1.909, 4.443, 7.915], [3.404, 6.274, 4.627], [6.857, 5.558, 0.495], [3.989, 6.604, 9.289], [2.618, 6.445, 2.141], [4.724, 4.789, 2.056], [9.42, 2.78, 2.833], [0.858, 6.653, 0.127], [9.539, 8.657, 2.24], [6.816, 7.557, 6.749], [7.55, 0.495, 1.758], [0.247, 1.071, 0.508], [4.032, 2.157, 6.842], [8.159, 5.152, 5.484]], "N": [[9.76, 7.464, 8.722], [5.039, 0.77, 7.859], [0.449, 7.011, 1.922], [0.279, 4.317, 2.195], [2.342, 0.033, 7.05], [7.347, 8.873, 7.982], [3.49, 0.273, 9.828], [8.126, 3.042, 4.121], [8.166, 9.387, 3.213], [5.232, 3.294, 3.096], [1.634, 2.348, 0.745], [2.369, 2.734, 7.447], [7.349, 0.924, 5.834], [3.32, 1.25, 2.653]], "O": [[3.896, 4.966, 5.63], [6.461, 8.41, 5.272], [4.189, 6.302, 3.007], [1.187, 4.864, 9.577], [9.185, 5.808, 4.282], [5.775, 6.235, 7.248], [4.246, 1.776, 5.189], [6.848, 4.88, 2.143], [0.802, 1.932, 3.666], [8.042, 3.634, 6.641], [4.492, 2.461, 0.382], [5.932, 0.679, 3.486], [7.262, 1.875, 8.297], [7.275, 4.412, 9.127], [0.628, 7.989, 6.124], [1.794, 9.485, 4.351], [6.573, 5.036, 4.814], [2.907, 4.643, 1.63], [0.975, 0.005, 1.927], [2.609, 7.001, 0.45], [1.853, 6.006, 3.76], [0.342, 1.021, 8.655], [8.802, 9.309, 0.594], [3.228, 7.712, 5.567], [7.495, 7.123, 0.241], [0.041, 1.819, 6.215], [3.528, 5.277, 8.146], [6.286, 0.458, 0.598], [0.825, 5.481, 7.019], [8.322, 6.529, 6.625], [8.752, 1.817, 1.474], [5.083, 5.714, 0.481], [4.062, 8.019, 8.304], [5.417, 3.57, 7.312]], "Si": [[4.714, 5.093, 6.978], [5.072, 1.025, 9.646], [6.706, 3.992, 3.57], [8.449, 2.231, 5.631], [0.326, 5.75, 3.094], [1.214, 1.452, 7.361], [8.302, 8.223, 9.26], [3.127, 1.62, 0.968], [7.029, 9.686, 4.45], [1.769, 0.751, 3.225], [3.568, 9.529, 8.229], [7.009, 3.418, 7.949], [4.661, 1.788, 3.639], [6.819, 0.512, 7.44], [1.496, 3.961, 1.091], [2.032, 8.752, 5.781], [0.014, 6.876, 7.133]]}}, "structure_relaxed_by_dft": {"cubic_cell_side_angstrom": 9.876, "positions_angstrom": {"Al": [[1.923, 4.455, 7.907], [3.382, 6.242, 4.629], [6.874, 5.549, 0.52], [4.012, 6.616, 9.292], [2.602, 6.453, 2.139], [4.696, 4.779, 2.058], [9.42, 2.777, 2.84], [0.875, 6.669, 0.118], [9.543, 8.654, 2.245], [6.832, 7.559, 6.741], [7.483, 0.497, 1.823], [0.199, 1.056, 0.51], [4.021, 2.138, 6.829], [8.16, 5.147, 5.466]], "N": [[9.776, 7.472, 8.709], [5.043, 0.759, 7.865], [0.485, 7.015, 1.925], [0.249, 4.318, 2.177], [2.341, 0.036, 7.039], [7.362, 8.87, 7.981], [3.464, 0.287, 9.805], [8.137, 3.068, 4.133], [8.171, 9.36, 3.227], [5.218, 3.307, 3.134], [1.609, 2.341, 0.748], [2.368, 2.732, 7.455], [7.349, 0.928, 5.827], [3.325, 1.253, 2.648]], "O": [[3.902, 4.939, 5.631], [6.432, 8.428, 5.286], [4.173, 6.303, 3.007], [1.183, 4.873, 9.562], [9.168, 5.826, 4.269], [5.789, 6.237, 7.26], [4.26, 1.714, 5.191], [6.859, 4.876, 2.162], [0.815, 1.943, 3.66], [8.041, 3.641, 6.641], [4.491, 2.454, 0.411], [5.987, 0.71, 3.444], [7.266, 1.869, 8.302], [7.3, 4.404, 9.137], [0.607, 8.015, 6.102], [1.808, 9.483, 4.342], [6.565, 5.059, 4.813], [2.885, 4.642, 1.626], [0.98, 0.003, 1.923], [2.629, 7.017, 0.444], [1.842, 5.977, 3.753], [0.348, 1.01, 8.653], [8.81, 9.312, 0.594], [3.201, 7.679, 5.567], [7.521, 7.109, 0.239], [0.038, 1.828, 6.226], [3.541, 5.292, 8.142], [6.258, 0.441, 0.603], [0.869, 5.514, 6.997], [8.337, 6.526, 6.617], [8.718, 1.799, 1.508], [5.098, 5.709, 0.492], [4.095, 8.03, 8.292], [5.417, 3.575, 7.317]], "Si": [[4.724, 5.099, 6.972], [5.052, 1.027, 9.647], [6.707, 4.004, 3.584], [8.45, 2.238, 5.631], [0.319, 5.739, 3.089], [1.221, 1.448, 7.368], [8.318, 8.227, 9.265], [3.108, 1.622, 0.963], [7.038, 9.683, 4.455], [1.767, 0.758, 3.216], [3.561, 9.527, 8.222], [7.013, 3.424, 7.952], [4.665, 1.78, 3.634], [6.82, 0.51, 7.436], [1.476, 3.959, 1.08], [2.028, 8.75, 5.77], [0.028, 6.891, 7.116]]}}, "run_times": ["a learned potential's quench at 7 K/ps in LAMMPS, 4 melts to a run, 4 runs (399 atoms): 4,102 to 4,441 s each on 4 vCPUs (AMD EPYC).", "a learned potential's quench of 6 small cells in LAMMPS (82 atoms): 228 s on 4 vCPUs (AMD EPYC).", "r²SCAN relaxation, 6 runs (79 to 82 atoms): 24 to 34 s each on 16 vCPUs (AMD EPYC).", "r²SCAN single point, 6 runs (79 to 82 atoms): 8 to 11 s each on 16 vCPUs (AMD EPYC).", "HSE06 single point, 6 runs (79 to 82 atoms): 17 to 22 s each on 16 vCPUs (AMD EPYC)."]}